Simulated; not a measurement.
{"formula": "Ag5Sn2Se7", "space_group": "C2", "property": "plasma frequency and Fermi velocity", "method": {"name": "r²SCAN+rVV10", "program": "The DFT code and BoltzTraP2 26.3.1", "known_error": "In our tests on 28 metals, its plasma frequencies missed the measured ones by 13% in the median and were mostly too high, most of all in the magnets Fe and FeSn, at 1.7 and 2.6 times the measured."}, "notes": ["BoltzTraP2 interpolated the bands from 432 irreducible k-points. The sums over the Fermi surface are at 300 K, without spin–orbit coupling. The plasma frequency is Drude's, unscreened. All electrons are taken to have one mean free path λ, which isn't calculated. Correlations that make electrons heavier are left out."], "values": {"plasma_frequency_eV": 1.62, "rms_fermi_velocity_1e5_m_per_s": 2.47, "resistivity_times_mean_free_path_1e-16_ohm_m2": 50.0, "lowest_plasma_frequency_eV": 1.24, "highest_plasma_frequency_eV": 1.87, "resistivity_times_mean_free_path_along_best_axis_1e-16_ohm_m2": 37.1, "resistivity_times_mean_free_path_along_worst_axis_1e-16_ohm_m2": 77.7}, "structure": {"cell": {"a": 13.262, "b": 6.12, "c": 9.388, "beta": 98.72}, "sites": [["Ag", "2a", 0, 0, 0], ["Ag", "4c", 0.1402, 0.0339, 0.4334], ["Ag", "4c", 0.2051, 0.5285, 0.1391], ["Sn", "4c", 0.0755, 0.5044, 0.719], ["Se", "2b", 0, 0.7548, 0.5], ["Se", "4c", 0.0672, 0.269, 0.2119], ["Se", "4c", 0.1458, 0.7721, 0.9164], ["Se", "4c", 0.2194, 0.2789, 0.6455]], "relaxed_in": "r²SCAN+rVV10", "starting_structure": "a guess, made by putting other elements into another crystal's structure, and relaxing or resizing it with learned potentials"}, "ground_state": {"method": "r²SCAN+rVV10", "program": "dft", "energy_above_hull_meV_per_atom": 34, "magnetic_order": "none"}, "notes_on_the_results": {"notes": ["The plasma frequency is 1.87 eV along b, 1.68 at 3° from [101] and 1.24 at 17° from [10−1], with a root mean square of 1.62. On their own k-mesh, these sums have 0.44 states per eV and atom at the Fermi level.", "The resistivity times λ is 37.1 × 10⁻¹⁶ Ω m² along b, 49.7 at 3° from [101] and 77.7 at 23° from [10−1], with a harmonic mean of 50.0."]}, "run_times": {"this_property": ["r²SCAN+rVV10 single point with band energies, 5 runs (14 atoms, 162 k-points): from 28 s (bands at 58 k-points) to 1.7 min (bands at 432 k-points) on 16 vCPUs (AMD EPYC), summing to 6.0 min.", "BoltzTraP2, band interpolation and Boltzmann transport, 3 runs (14 atoms, 5 bands): from 3 s (58 irreducible k-points) to 3 s (432 irreducible k-points) on 4 vCPUs (AMD EPYC), summing to 9 s.", "Together these used 97 vCPU-minutes."]}}